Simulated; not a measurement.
{"material": "R32 Ni₃S₂(10-11) on Pna2₁ BiInO₃(110)", "family": "metals on semiconductors and insulators", "design": {"substrate": "BiInO3", "film": "Ni3S2", "fit": 1}, "method": "One abrupt interface between two stoichiometric slabs in vacuum, at 0 K, with the film strained to the substrate. Indices are on the axes of each space group's standard setting. Each crystal was relaxed beforehand in r²SCAN+rVV10 in VASP. The learned potential PET-MAD ranked its faces and endings, and with D3 chose the arrangement, and but for magnetic metals and some other magnets set the film's thinning and inner displacements and each slab's far face, which DFT holds as they are. r²SCAN+rVV10 in our DFT code (PAW, 480 eV, dipole correction) relaxed up to 6 Å on each side of the interface, and the same atoms of each slab alone, for up to three pairs of endings. The values are those of the pair with the highest work of separation less the cost of its two cuts, which is the potential's less what the bare slabs gain in DFT. Band edges are those of the unstrained bulk crystals in HSE06, plus any spin–orbit shift, lined up by the atoms' potentials in each slab's middle, and followed to the interface along any field there. The spin–orbit shifts of BiInO₃ are HSE06's own, on that build. They're how far the whole zone's edges move, against the mean potential, when the coupling is turned on.", "check_against_measurements": {"summary": "The barriers were compared with published measurements on 249 pairs, whatever face was measured and with a pair's two barriers related by its measured gap, and were 0.45 eV off for electrons and 0.53 for holes (root mean square), with the largest misses on wide gaps. Their differences between two substrates under one metal beat predicting none, though for electrons only narrowly without the gaps of over 5 eV, but those between two metals on one substrate didn't: they were 0.44 eV off against 0.38, though 70% of those measured at 0.2 eV or more had the right sign. The works were compared with those of 62 pairs, mostly from liquid drops on ceramics or glass and then raised by 28% (the median by which the solid metals' calculated surface energies exceed their liquids' measured surface tensions), and were 0.76 J/m² too high on average, most of all on nitrides, SiC and diamond, and their differences were worse than predicting none (1.04 against 0.54 J/m²). The dipole is unchecked. Where two metals' barriers were calculated to differ by 0.65 eV or more, the measured difference was typically a third of that, so a ranking of metals is the calculation's, and may not hold in real contacts. The 25 electron barriers that were calculated at 0.6 eV or less, with 1.5 eV or more for holes, were 0.5 eV too low on average. About a fifth of the library was added after this comparison: most of its magnets, ordered alloys and semimetals, every crystal of over 24 atoms, and those with Pr, Nd or a noble gas. Eleven electron barriers with those metals, seven of them Cr's, were then 0.77 eV off, or 0.43 without Cr on BN, which was 2.2 eV too low. Three more were stopped unfinished.", "properties": {"electron barrier": {"bar": "missed, with an error in a change of substrate of 0.63 eV, against a bar of 0.40 and 1.31 for predicting no change", "least_change_taken_as_resolved": "0.65 eV"}, "hole barrier": {"bar": "missed, with an error in a change of substrate of 0.80 eV, against a bar of 0.40 and 1.71 for predicting no change", "least_change_taken_as_resolved": "0.8 eV"}}, "failed": {"a barrier's change between two metals on one substrate": "an error of 0.44 eV, against a bar of 0.40 and 0.38 for predicting no change", "work of separation": "an error in a change of 1.04 J/m², against a bar of 0.45 and 0.54 for predicting no change"}}, "known_limit": "Against measurements of liquid metals on crystals with a gap, this method's works of separation did worse than predicting no change. They are those of ideal, clean faces, and can be many times the measured ones, above all on diamond, SiC and nitrides.", "warnings": ["Nothing tests how far the two crystals would react in time, or whether this interface could be grown. Other faces, endings or oxygen contents can give very different values."], "caution": "Some of these results are doubtful; see the notes after them.", "substrate": {"formula": "BiInO3", "space_group": "Pna2_1", "lattice_lengths_A": [5.972, 5.618, 8.322], "face": "(110)", "cells_in_the_ending": 1, "outer_planes_before_relaxing": "Bi₂O₂, O₂ at 1.4 Å, O₂ at 1.7 Å, In₄O at 2.1 Å (the cut goes through a plane of Bi₄O₄, and leaves it partly filled, with Bi₂O₂)", "on_the_relaxed_bare_face": "each element's outermost atom lies at a depth of 0.0 Å for O, 0.0 Å for Bi and 1.9 Å for In", "hse06_gap_eV": 3.68, "r2scan_rvv10_gap_without_spin_orbit_coupling_eV": 3.42, "spin_orbit_coupling_included": true, "bare_ionisation_energy_eV": 5.93, "bare_electron_affinity_eV": 2.25}, "film": {"formula": "Ni3S2", "space_group": "R32", "lattice_lengths_A": [5.659, 5.659, 7.032], "face": "(10-11)", "cells_in_the_ending": 1, "outer_planes_before_relaxing": "NiS, Ni at 1.0 Å, NiS at 2.0 Å", "on_the_relaxed_bare_face": "each element's outermost atom lies at a depth of 0.0 Å for S and 0.1 Å for Ni", "note": "The lattice lengths are the unstrained crystal's, and the bare levels the strained film's.", "bare_work_function_eV": 4.69}, "fit": "4 cells of Ni₃S₂(10-11) on 1 of BiInO₃(110), with [01-1-1] along [1-10], in 68.2 Å² and 160 atoms; the film is strained by +3.6% and +1.8% in the plane and −2.5% along its normal", "values": {"electron_barrier_eV": 1.39, "hole_barrier_eV": 2.29, "work_of_separation_J_per_m2": 0.68, "shortest_distance_across_A": 1.94, "interface_dipole_eV": 1.05}, "standard_errors": {}, "definitions": {"electron_barrier_eV": "The substrate's conduction edge less the Fermi level.", "hole_barrier_eV": "The Fermi level less the substrate's valence edge.", "work_of_separation_J_per_m2": "The energy to part the interface into two relaxed slabs, with the film still strained.", "shortest_distance_across_A": "The shortest distance between an atom of the substrate and one of the film.", "interface_dipole_eV": "How far joining raises the film's levels against the substrate's, from where a common vacuum level puts them."}, "search": ["the learned potential PET-MAD, with D3's dispersion, relaxed 96 placings of 3 pairs of endings, and has a work of separation of 0.73 J/m² for this one", "BiInO₃ ends, before relaxing and in one cell of its face, in Bi₂O₂, O₂ at 1.4 Å, O₂ at 1.7 Å, In₄O at 2.1 Å (the cut goes through a plane of Bi₄O₄, and leaves it partly filled, with Bi₂O₂)", "Ni₃S₂ ends, before relaxing and in one cell of its face, in NiS, Ni at 1.0 Å, NiS at 2.0 Å", "Ni₃S₂ is chiral, and the search may have laid it in either hand"], "other_endings": ["in the same DFT with BiInO₃ ending in another arrangement of the same planes, which ranks 0.07 J/m² behind: electron barrier 1.10 eV, hole barrier 2.58 eV, dipole +1.03 eV and work of separation 0.72 J/m², with a bare ionisation energy of 6.25 eV for BiInO₃ and Ni–O nearest across (its joined cell's furthest atom, of O, moved 0.62 Å)", "in the same DFT with BiInO₃ ending in BiO₂, Bi at 0.5 Å, O₂ at 1.6 Å, O₂ at 1.9 Å (the cut goes through a plane of Bi₂O₄, and leaves it partly filled, with BiO₂), which ranks 0.13 J/m² behind: electron barrier 1.52 eV, hole barrier 2.16 eV, dipole +0.71 eV and work of separation 0.57 J/m², with a bare ionisation energy of 6.15 eV for BiInO₃ and Ni–O nearest across (its joined cell's furthest atom, of O, moved 0.71 Å)"], "bonding": "shortest distance across 1.94 Å (Ni–O, the film's atom first); contacts within 1.17 times their covalent radii and 0.7 Å of both atoms' shortest: Ni–O 2.9 per nm² at 1.94–1.96 Å, S–Bi 1.5 per nm² at 2.86 Å", "structure": {"cell_A": [[8.199, 0.0, 0.0], [0.0, 8.322, 0.0], [0.0, 0.0, 46.08]], "symbols": "O O Bi Bi O O O O In In In In O O O O Bi Bi O O O O Bi Bi O O O O In In In In O O O O Bi Bi O O O O Bi Bi O O O O In In In In O O O O Bi Bi O O O O Bi Bi O O O O In In In In O O O O Bi Bi O O O O Bi Bi O O O O In In In In O O O O Bi Bi O O Ni S Ni S Ni Ni S Ni S Ni Ni S Ni S Ni Ni S Ni S Ni Ni S Ni S Ni Ni S Ni S Ni Ni S Ni S Ni Ni S Ni S Ni Ni S Ni S Ni Ni S Ni S Ni Ni S Ni S Ni Ni S Ni S Ni", "substrate_atoms": 100, "positions_from_the_learned_potential_A": [[3.09, 5.42, 6.96], [2.35, 2.66, 7.14], [1.26, 4.36, 6.97], [4.95, 4.16, 7.27], [5.38, 6.03, 8.18], [7.08, 3.83, 8.18], [5.21, 1.3, 8.72], [2.62, 8.1, 8.97], [3.25, 6.17, 8.93], [7.19, 1.91, 9.03], [7.24, 5.92, 9.09], [3.1, 1.83, 8.88], [3.98, 3.89, 9.17], [1.12, 5.33, 8.96], [7.49, 8.0, 9.54], [0.99, 1.92, 9.71], [1.2, 8.31, 10.7], [5.25, 0.14, 10.69], [6.73, 5.25, 11.03], [6.45, 1.98, 11.06], [3.69, 6.0, 11.02], [3.46, 1.42, 11.07], [4.79, 4.1, 11.29], [0.74, 4.08, 11.42], [0.89, 6.05, 12.34], [2.62, 3.88, 12.53], [0.85, 1.2, 12.68], [6.38, 8.03, 12.81], [7.02, 6.02, 13.08], [2.92, 1.86, 13.09], [2.93, 6.02, 13.09], [7.02, 1.86, 13.09], [7.67, 3.87, 13.36], [4.99, 5.37, 13.49], [3.16, 8.03, 13.75], [4.95, 1.94, 13.81], [5.1, 8.31, 14.89], [1.01, 8.31, 14.9], [2.39, 5.37, 15.09], [2.08, 1.94, 15.11], [7.62, 6.1, 15.15], [7.3, 1.2, 15.18], [0.49, 4.15, 15.37], [4.6, 4.15, 15.38], [4.75, 6.1, 16.46], [6.54, 3.87, 16.52], [4.7, 1.2, 16.77], [2.03, 8.03, 16.9], [2.67, 6.02, 17.18], [6.77, 1.86, 17.18], [6.78, 6.02, 17.18], [2.67, 1.86, 17.18], [3.32, 3.87, 17.46], [0.64, 5.37, 17.59], [7.01, 8.03, 17.84], [0.6, 1.94, 17.9], [0.75, 8.31, 18.98], [4.86, 8.31, 18.99], [6.24, 5.37, 19.18], [5.93, 1.94, 19.21], [3.27, 6.1, 19.24], [2.95, 1.2, 19.27], [4.34, 4.15, 19.46], [0.25, 4.15, 19.47], [0.4, 6.1, 20.55], [2.19, 3.87, 20.61], [0.35, 1.2, 20.86], [5.88, 8.03, 20.99], [6.52, 6.02, 21.27], [2.42, 1.86, 21.27], [2.43, 6.02, 21.27], [6.52, 1.86, 21.27], [7.17, 3.87, 21.55], [4.49, 5.37, 21.68], [2.67, 8.04, 21.94], [4.44, 1.91, 22.02], [4.61, 8.31, 23.04], [0.57, 8.32, 23.08], [1.85, 5.42, 23.25], [1.57, 1.95, 23.31], [7.13, 6.07, 23.3], [6.82, 1.21, 23.31], [0.03, 4.14, 23.48], [4.07, 4.13, 23.67], [4.26, 6.09, 24.76], [6.05, 3.87, 24.82], [4.24, 1.24, 25.1], [1.6, 8.06, 25.12], [2.13, 5.9, 25.44], [6.33, 1.81, 25.28], [6.32, 5.99, 25.28], [2.07, 1.95, 25.47], [2.67, 3.9, 25.42], [0.06, 5.87, 26.0], [6.45, 8.01, 25.96], [0.02, 1.79, 26.12], [0.23, 7.99, 26.94], [4.11, 8.21, 27.08], [2.52, 6.74, 27.34], [2.61, 1.36, 27.45], [6.0, 5.48, 39.01], [6.8, 3.42, 39.12], [0.69, 3.46, 38.18], [0.69, 5.58, 37.2], [6.89, 2.49, 37.09], [5.77, 5.53, 35.23], [6.78, 3.49, 35.16], [0.64, 3.47, 34.22], [0.64, 5.55, 33.27], [6.8, 2.4, 33.22], [5.66, 5.46, 31.34], [6.69, 3.46, 31.3], [0.57, 3.45, 30.33], [0.54, 5.49, 29.42], [6.79, 6.41, 29.39], [1.9, 5.48, 39.01], [2.7, 3.42, 39.12], [4.79, 3.46, 38.18], [4.79, 5.58, 37.2], [2.79, 2.49, 37.09], [1.67, 5.53, 35.23], [2.68, 3.49, 35.16], [4.74, 3.47, 34.22], [4.71, 5.55, 33.3], [2.71, 2.4, 33.22], [1.64, 5.47, 31.3], [2.64, 3.32, 31.16], [4.68, 3.44, 30.25], [4.77, 5.51, 29.31], [2.59, 6.35, 29.21], [6.0, 1.31, 39.01], [6.8, 7.58, 39.12], [0.69, 7.62, 38.18], [0.69, 1.42, 37.2], [6.89, 6.65, 37.09], [5.77, 1.37, 35.23], [6.78, 7.65, 35.16], [0.64, 7.63, 34.22], [0.62, 1.39, 33.29], [6.8, 6.56, 33.21], [5.67, 1.27, 31.37], [6.68, 7.57, 31.25], [0.56, 7.57, 30.31], [0.51, 1.4, 29.5], [6.79, 2.33, 29.47], [1.9, 1.31, 39.01], [2.7, 7.58, 39.12], [4.79, 7.62, 38.18], [4.79, 1.42, 37.2], [2.79, 6.65, 37.09], [1.67, 1.37, 35.23], [2.68, 7.65, 35.16], [4.74, 7.63, 34.22], [4.7, 1.38, 33.31], [2.71, 6.56, 33.22], [1.62, 1.28, 31.35], [2.63, 7.5, 31.19], [4.67, 7.55, 30.17], [4.8, 1.42, 29.37], [2.62, 2.11, 29.22]], "relaxed_positions_A": [[3.09, 5.42, 6.96], [2.35, 2.66, 7.14], [1.26, 4.36, 6.97], [4.95, 4.16, 7.27], [5.38, 6.03, 8.18], [7.08, 3.83, 8.18], [5.21, 1.3, 8.72], [2.62, 8.1, 8.97], [3.25, 6.17, 8.93], [7.19, 1.91, 9.03], [7.24, 5.92, 9.09], [3.1, 1.83, 8.88], [3.98, 3.89, 9.17], [1.12, 5.33, 8.96], [7.49, 8.0, 9.54], [0.99, 1.92, 9.71], [1.2, 8.31, 10.7], [5.25, 0.14, 10.69], [6.73, 5.25, 11.03], [6.45, 1.98, 11.06], [3.69, 6.0, 11.02], [3.46, 1.42, 11.07], [4.79, 4.1, 11.29], [0.74, 4.08, 11.42], [0.89, 6.05, 12.34], [2.62, 3.88, 12.53], [0.85, 1.2, 12.68], [6.38, 8.03, 12.81], [7.02, 6.02, 13.08], [2.92, 1.86, 13.09], [2.93, 6.02, 13.09], [7.02, 1.86, 13.09], [7.67, 3.87, 13.36], [4.99, 5.37, 13.49], [3.16, 8.03, 13.75], [4.95, 1.94, 13.81], [5.1, 8.31, 14.89], [1.01, 8.31, 14.9], [2.39, 5.37, 15.09], [2.08, 1.94, 15.11], [7.62, 6.1, 15.15], [7.3, 1.2, 15.18], [0.49, 4.15, 15.37], [4.6, 4.15, 15.38], [4.75, 6.1, 16.46], [6.54, 3.87, 16.52], [4.7, 1.2, 16.77], [2.03, 8.03, 16.9], [2.67, 6.02, 17.18], [6.77, 1.86, 17.18], [6.78, 6.02, 17.18], [2.67, 1.86, 17.18], [3.32, 3.87, 17.46], [0.64, 5.37, 17.59], [7.01, 8.03, 17.84], [0.6, 1.94, 17.9], [0.75, 8.31, 18.98], [4.86, 8.31, 18.99], [6.24, 5.37, 19.18], [5.93, 1.94, 19.21], [3.27, 6.1, 19.24], [2.95, 1.2, 19.27], [4.34, 4.15, 19.46], [0.25, 4.15, 19.47], [0.4, 6.1, 20.55], [2.19, 3.87, 20.61], [0.35, 1.2, 20.86], [5.88, 8.03, 20.99], [6.52, 6.02, 21.27], [2.42, 1.86, 21.27], [2.43, 6.02, 21.27], [6.52, 1.86, 21.27], [7.17, 3.87, 21.55], [4.49, 5.37, 21.68], [2.66, 8.04, 21.94], [4.44, 1.91, 22.0], [4.6, 8.32, 23.06], [0.56, 8.32, 23.09], [1.82, 5.43, 23.25], [1.57, 1.94, 23.3], [7.11, 6.06, 23.3], [6.8, 1.2, 23.31], [0.03, 4.15, 23.48], [4.08, 4.13, 23.69], [4.25, 6.07, 24.75], [6.02, 3.86, 24.84], [4.23, 1.22, 25.07], [1.58, 8.06, 25.1], [2.12, 5.9, 25.44], [6.32, 1.8, 25.28], [6.3, 5.99, 25.28], [2.07, 1.95, 25.47], [2.67, 3.9, 25.41], [0.05, 5.86, 25.98], [6.44, 8.01, 25.93], [0.02, 1.79, 26.09], [0.22, 7.98, 26.93], [4.1, 8.21, 27.12], [2.5, 6.77, 27.33], [2.64, 1.39, 27.44], [5.98, 5.47, 39.03], [6.78, 3.41, 39.14], [0.67, 3.45, 38.2], [0.67, 5.57, 37.22], [6.86, 2.48, 37.11], [5.75, 5.52, 35.25], [6.76, 3.48, 35.18], [0.62, 3.46, 34.24], [0.63, 5.55, 33.28], [6.8, 2.4, 33.24], [5.66, 5.45, 31.35], [6.7, 3.47, 31.31], [0.58, 3.45, 30.32], [0.58, 5.47, 29.38], [6.81, 6.38, 29.4], [1.88, 5.47, 39.03], [2.68, 3.41, 39.14], [4.77, 3.45, 38.2], [4.77, 5.57, 37.22], [2.77, 2.48, 37.11], [1.65, 5.52, 35.25], [2.66, 3.48, 35.18], [4.72, 3.46, 34.24], [4.7, 5.55, 33.31], [2.7, 2.4, 33.23], [1.63, 5.45, 31.31], [2.64, 3.33, 31.17], [4.69, 3.45, 30.25], [4.78, 5.52, 29.28], [2.62, 6.43, 29.23], [5.98, 1.31, 39.03], [6.78, 7.57, 39.14], [0.67, 7.61, 38.2], [0.67, 1.41, 37.22], [6.86, 6.64, 37.11], [5.75, 1.36, 35.25], [6.76, 7.64, 35.18], [0.62, 7.62, 34.24], [0.61, 1.39, 33.3], [6.8, 6.56, 33.23], [5.69, 1.24, 31.39], [6.7, 7.55, 31.26], [0.56, 7.56, 30.32], [0.52, 1.38, 29.49], [6.8, 2.32, 29.49], [1.88, 1.31, 39.03], [2.68, 7.57, 39.14], [4.77, 7.61, 38.2], [4.77, 1.41, 37.22], [2.77, 6.64, 37.11], [1.65, 1.36, 35.25], [2.66, 7.64, 35.18], [4.72, 7.62, 34.24], [4.69, 1.38, 33.32], [2.7, 6.56, 33.23], [1.62, 1.25, 31.36], [2.64, 7.5, 31.19], [4.69, 7.55, 30.19], [4.83, 1.44, 29.4], [2.64, 2.15, 29.24]], "largest_force_eV_per_A": 0.018}, "notes_on_the_results": {"warnings": ["BiInO₃'s bare levels, and so the dipole, are those of its partly filled plane, and may be far from a real surface's. So may the line-up, where the crystals hardly bond.", "The comparison with measurements had no search of the whole zone, and took every spin–orbit shift from r²SCAN, so it doesn't test how the edges of BiInO₃ are found here."]}, "run_times": ["structure search with the learned potential PET-MAD and D3 (160 atoms): 668 s on 16 vCPUs (AMD EPYC).", "r²SCAN+rVV10 potentials and edges of a bulk crystal in our DFT code (20 atoms): 10 s on 16 vCPUs (AMD EPYC).", "HSE06 band edges of a bulk crystal in our DFT code (20 atoms): 13 s on 60 vCPUs (AMD EPYC).", "r²SCAN+rVV10 relaxation of a slab in our DFT code, 7 runs (60 to 160 atoms): 51 to 846 s each on 16 vCPUs (AMD EPYC, Intel Xeon).", "r²SCAN+rVV10 single point of a slab in our DFT code, 7 runs (60 to 160 atoms): 54 to 321 s each on 16 vCPUs (AMD EPYC).", "HSE06 band edges of BiInO₃, at listed points and over the zone, in our DFT code (20 atoms): 39 s on 16 vCPUs (Intel Xeon).", "HSE06 band edges of BiInO₃ over the zone, without and with spin–orbit coupling, each started from r²SCAN, in our DFT code (20 atoms): 426 s on 16 vCPUs (Intel Xeon)."]}